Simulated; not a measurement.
{"property": "nucleation of a metal on a surface: a small cluster, flat against heaped", "metal": "W", "atoms": 6, "substrate": "bare θ-TaN(0001), ending in Ta", "series": ["W clusters on bare θ-TaN(0001), ending in Ta, by the number of atoms", "Clusters of 6 atoms on bare θ-TaN(0001), ending in Ta, by the metal", "Clusters of 6 W atoms, by the substrate"], "slab": "The slab was cut from the bulk crystal, with 7 atomic layers, and Ta outermost on both sides. The lowest 3 are held at the bulk's places. Its cell has 84 atoms. θ-TaN has the structure of WC, and isn't the usual hexagonal phase, ε. Barrier films are mostly cubic or amorphous.", "method": "Plane-wave PAW DFT, with a dipole correction, a 3×3 k-mesh and 0.15 eV of Gaussian smearing, from which the energies are extrapolated to none. PBEsol (cutoff 510 eV) chose the structures. r²SCAN+rVV10 (510 eV) and RPBE (510 eV) relaxed those again wherever they give a value, with no wider search. All are on r²SCAN+rVV10's lattice. In the DFT code each final energy had a search for lower electronic states with collinear spins, which doesn't try every magnetic order. There is no spin–orbit, zero-point or thermal term, and no vibrations were calculated. The free atom is in each method's lowest state, which needn't be the real atom's.", "search": "The learned potentials PET-MAD-S v1.6.0 and PET-OMat-S v1.0.0 (with D3) and a third one relaxed 490 random, grown and altered starts, and any that split or came within 4.3 Å of its periodic image was dropped. PBEsol at 450 eV on a 2×2 k-mesh shifted off Γ began to relax 19 of their low structures, and went on with 8, of which 3 had the full settings. A potential also chose some of the relaxations' steps, but every structure here ends on DFT's own forces (at most 0.06 eV/Å, or 0.08 in the other relaxed methods).", "definitions": "A cluster is heaped if an atom sits on top of others, or stands over 1.2 Å above one and clearly further from the slab, so an upright one counts. Any other is called flat, and can be tilted, puckered or even three-dimensional. Either may be a saddle. One under which a bond of the slab has parted counts apart, as reacted. Reactions, alloying and defects weren't searched for. But for their difference, the energies are of the lower of flat and heaped, and a positive binding is a gain.", "known_errors": "This method missed our own marks against measurements. In r²SCAN+rVV10, dimers' binding on metals had a median error of 47% (0.09 eV; always guessing the measured median gives 34%), too strong in 6 of 14, with the right sign in 10 of 11 changes over 0.1 eV. Lone atoms' binding, nearly all on metals, had a median error of 26% (0.53 eV; always guessing the measured median gives 15%), too strong in 21 of 26, with the right sign in 48 of 62 changes over 0.1 eV. Whether the flat cluster of six is the lower gave the observed wetting in 50 of 59 pairs, and wrongly said 'wets' in 9 and 'does not wet' in 0, while guessing that metals alone are wetted gets 50. No nitride, silica or passivated face was among these. A search of twice the effort from another seed, on 25 random pairs of this sort, ended over 0.1 eV lower for 8 of 129 structures and as much higher for 1 (by at most 1.2 eV, or 11% of that one's binding against free atoms). It found 6 forms that the first hadn't, and missed 3. With a denser mesh (and a metal one layer thicker) or a wider sheet, the binding per atom of 12 clusters of four against free atoms moved by at most 0.09 eV (2%). Heaped less flat moved by at most 0.11 eV (10% of its mean size), but for one case whose new search missed the lowest heap, by 2.0 eV.", "doubts": ["Some of these results are doubtful; see the notes after them."], "energies_eV": {"heaped less flat, for the whole cluster (positive if flat is lower)": {"PBEsol": 0.77, "r²SCAN+rVV10": 0.92, "RPBE": 0.7}, "binding per atom, against lone adatoms": {"PBEsol": 0.82, "r²SCAN+rVV10": 0.7, "RPBE": 0.64}, "binding of the last atom, against a lone adatom": {"PBEsol": 1.03, "r²SCAN+rVV10": 0.96, "RPBE": 0.87}, "energy per atom over the bulk metal": {"PBEsol": 1.15, "r²SCAN+rVV10": 1.17, "RPBE": 1.03}, "binding per atom, against free atoms": {"PBEsol": 7.99, "r²SCAN+rVV10": 7.18, "RPBE": 6.63}, "binding against two clusters, of 4 and 2 atoms": {"PBEsol": 0.67, "r²SCAN+rVV10": 0.56, "RPBE": 0.41}, "binding against two clusters, of 3 and 3 atoms": {"PBEsol": 1.38, "r²SCAN+rVV10": 1.17, "RPBE": 1.01}}, "agreement_on_the_sign": {"heaped less flat, for the whole cluster (positive if flat is lower)": "all 3 methods agree", "binding per atom, against lone adatoms": "all 3 methods agree"}, "structures_in_PBEsol": {"surface_cell_ang": [[10.15, 0.0], [-5.07, 8.79]], "flat": {"shape": "planar", "raised_atoms": 0, "distances_between_neighbours_ang": [2.35, 2.49, 2.5, 2.53, 2.57, 2.8, 2.84, 2.89, 3.02], "each_atom's_nearest_in_the_slab_ang": ["Ta 2.57, Ta 2.71", "Ta 2.60, Ta 2.73", "Ta 2.68, Ta 2.74, Ta 2.96", "Ta 2.61, Ta 2.61", "Ta 2.61, Ta 2.65", "Ta 2.66, Ta 2.74, Ta 2.95"], "heights_over_the_clean_slab's_highest_atom_but_H_ang": [2.16, 2.16, 2.22, 2.14, 2.19, 2.2], "largest_move_of_a_slab_atom_but_H_ang": 0.11, "bader_charge_e": -1.94, "atoms'_Hirshfeld_moments_muB": [0.0, 0.0, 0.0, 0.0, 0.0, 0.0], "moment_of_the_cell_muB": 0.0, "work_function_eV": 3.75, "binding_within_the_cluster_lifted_off_and_frozen_eV": 24.2, "binding_of_that_frozen_cluster_to_the_slab_eV": 23.74, "distance_to_its_periodic_image_ang": 5.1, "atoms_from_its_middle_ang": ["W 2.05 -1.80 -0.02", "W -0.55 -0.27 -0.02", "W 1.79 0.69 0.05", "W -0.45 2.53 -0.04", "W -0.22 -2.82 0.01", "W -2.63 1.66 0.02"], "nearest_slab_atoms_ang": ["Ta 0.91 -1.03 -2.20", "Ta -1.70 0.53 -2.21", "Ta -1.66 -2.45 -2.13", "Ta -1.68 3.41 -2.16", "Ta 0.88 1.87 -2.19", "Ta 0.88 -3.95 -2.12", "Ta 3.47 -2.52 -2.21", "Ta -4.24 1.93 -2.18", "Ta 3.43 0.39 -2.13", "Ta 0.90 4.82 -2.15"]}, "heaped": {"shape": "three-dimensional", "raised_atoms": 1, "distances_between_neighbours_ang": [2.47, 2.47, 2.48, 2.53, 2.53, 2.56, 2.56, 2.86, 2.86], "each_atom's_nearest_in_the_slab_ang": ["Ta 2.54, Ta 2.66", "Ta 2.68, Ta 2.69", "Ta 2.68, Ta 2.69", "Ta 2.67", "Ta 2.77, Ta 2.77, Ta 3.10", "Ta 2.54, Ta 2.66"], "heights_over_the_clean_slab's_highest_atom_but_H_ang": [2.1, 2.18, 2.18, 2.88, 2.3, 2.1], "largest_move_of_a_slab_atom_but_H_ang": 0.21, "bader_charge_e": -1.74, "atoms'_Hirshfeld_moments_muB": [0.0, 0.0, 0.0, 0.0, 0.0, 0.0], "moment_of_the_cell_muB": 0.0, "work_function_eV": 3.97, "binding_within_the_cluster_lifted_off_and_frozen_eV": 25.33, "binding_of_that_frozen_cluster_to_the_slab_eV": 21.84, "distance_to_its_periodic_image_ang": 5.0, "atoms_from_its_middle_ang": ["W -2.70 -0.23 -0.19", "W -1.58 1.96 -0.11", "W 2.49 -0.39 -0.11", "W -0.28 -0.49 0.59", "W 0.92 1.60 0.01", "W 1.15 -2.46 -0.19"], "nearest_slab_atoms_ang": ["Ta -2.80 1.10 -2.35", "Ta 2.35 -1.87 -2.35", "Ta -2.76 -1.88 -2.28", "Ta -0.25 -3.33 -2.28", "Ta -0.22 -0.38 -2.08", "Ta 2.33 1.11 -2.32", "Ta -0.20 2.57 -2.32", "Ta 4.87 -0.39 -2.21", "Ta -2.77 4.02 -2.21"]}}, "lone_adatom": {"binding_against_the_free_atom_eV": {"PBEsol": 7.17, "r²SCAN+rVV10": 6.48, "RPBE": 5.99}, "in_PBEsol": {"each_atom's_nearest_in_the_slab_ang": ["Ta 2.56, Ta 2.56, Ta 2.56"], "heights_over_the_clean_slab's_highest_atom_but_H_ang": [1.88], "largest_move_of_a_slab_atom_but_H_ang": 0.06, "bader_charge_e": -0.57, "atoms'_Hirshfeld_moments_muB": [0.0], "moment_of_the_cell_muB": 0.0, "work_function_eV": 4.51}}, "free_atom's_unpaired_electrons": {"PBEsol": 6.0, "r²SCAN+rVV10": 6.0, "RPBE": 6.0}, "bulk_metal_cohesive_energy_eV": {"PBEsol": 9.14, "r²SCAN+rVV10": 8.35, "RPBE": 7.66}, "clean_slab_in_PBEsol": {"work_function_eV": 5.13}, "other_runs": "Those of the lone adatom, the clean slab and the other references are in this pair's record of two atoms, and each smaller cluster's in its own.", "notes_on_the_results": {"doubts": ["With 5 and 6 W a learned potential gave a lower structure that came too near its periodic image, such as an endless chain, so a larger cell may hold a lower and longer shape.", "The program questioned the state or energy of the clean slab in r²SCAN+rVV10 (lower_energy_magnetic_state, unconfirmed_state).", "The clean slab is magnetic in r²SCAN+rVV10, which may be an artefact, and the energies there include whatever of that magnetism the metal quenches."]}, "run_times": ["relaxations with a learned potential, and not DFT, 5 runs (90 atoms): 1 to 16 s each on one shared H100.", "search for a cluster's structures on the learned potential PET-MAD-S v1.6.0 (90 atoms): 536 s on 8 vCPUs (AMD EPYC).", "search for a cluster's structures on the learned potential PET-OMat-S v1.0.0 (90 atoms): 412 s on 8 vCPUs (AMD EPYC).", "PBEsol points of a first look at a cluster, in the DFT code, 9 runs (90 atoms): 190 to 256 s each on 8 vCPUs (AMD EPYC).", "PBEsol points of a first look at a cluster (first steps chosen on PET-MAD-S v1.6.0, corrected to them), in the DFT code, 6 runs (90 atoms): 219 to 335 s each on 8 vCPUs (AMD EPYC).", "PBEsol points of a first look at a cluster (first steps chosen on PET-OMat-S v1.0.0, corrected to them), in the DFT code, 4 runs (90 atoms): 258 to 277 s each on 8 vCPUs (AMD EPYC).", "PBEsol points that relax a cluster (first steps chosen on PET-OMat-S v1.0.0, corrected to them), in the DFT code, 2 runs (90 atoms): 195 to 268 s each on 8 vCPUs (AMD EPYC).", "PBEsol points that relax a cluster (first steps chosen on PET-MAD-S v1.6.0, corrected to them), in the DFT code (90 atoms): 398 s on 8 vCPUs (AMD EPYC).", "PBEsol points that relax a cluster, with the search for lower states (first steps chosen on PET-OMat-S v1.0.0, corrected to them), in the DFT code (90 atoms): 572 s on 16 vCPUs (AMD EPYC).", "PBEsol points that relax a cluster, with the search for lower states, in the DFT code, 2 runs (90 atoms): 546 to 982 s each on 16 vCPUs (AMD EPYC).", "r²SCAN+rVV10 points that relax a cluster, with the search for lower states (first steps chosen on PET-OMat-S v1.0.0, corrected to them), in the DFT code (90 atoms): 2,478 s on 16 vCPUs (AMD EPYC).", "RPBE points that relax a cluster, with the search for lower states (first steps chosen on PET-OMat-S v1.0.0, corrected to them), in the DFT code (90 atoms): 714 s on 16 vCPUs (AMD EPYC).", "PBEsol single points of a cluster lifted off its slab, with the search for lower states, in the DFT code, 2 runs (6 atoms): 69 to 89 s each on 8 vCPUs (AMD EPYC).", "r²SCAN+rVV10 points that relax a cluster, with the search for lower states, in the DFT code (90 atoms): 4,939 s on 16 vCPUs (AMD EPYC).", "RPBE points that relax a cluster, with the search for lower states, in the DFT code (90 atoms): 829 s on 16 vCPUs (AMD EPYC)."]}